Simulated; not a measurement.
{"formula": "CaAu2F8", "space_group": "P4/mcc", "property": "Bader charges", "method": {"name": "r²SCAN, with Bader's analysis of the density", "program": "our DFT code", "known_error": "In our tests on over 100 crystals, our DFT code's and VASP's mean charges of an element differed by 0.01 e in the median, and by about 0.3 e at most, in perchlorates, where our DFT code's match a calculation with all the electrons."}, "notes": ["A Bader charge is not an oxidation state: in a salt it's usually smaller, and in an alloy it also counts how the atoms share the space.", "Our own script averages the atoms' charges, and gives any maximum of the density on a bond between two like atoms of a non-metal or metalloid to those atoms.", "The values leave out spin–orbit coupling.", "The remaining notes are on the crystal's structure and ground state.", "In our tests on compounds of Rh, Ir, Pd, Pt or Au with oxygen or a halogen, the gap in r²SCAN was typically 30 to 50% narrower than HSE06's, which may itself be too wide."], "values": {"mean_charges_e": {"Ca": 1.72, "Au": 1.58, "F": -0.61}, "mean_basin_volumes_Å3": {"Ca": 11.3, "Au": 17.8, "F": 14.8}}, "structure": {"cell": {"a": 5.806, "c": 10.513}, "sites": [["Ca", "2a", 0, 0, 0.25], ["Au", "4e", 0, 0.5, 0], ["F", "16n", 0.1417, 0.3072, 0.1278]], "relaxed_in": "r²SCAN", "starting_structure": "a guess, made by putting other elements into another crystal's structure, and relaxing or resizing it with learned potentials"}, "ground_state": {"method": "r²SCAN", "program": "our DFT code", "energy_above_hull_meV_per_atom": 0, "magnetic_order": "none"}, "notes_on_the_results": {"notes": ["The basins leave out 7% of the cell, where the density is under 0.001 electrons per bohr³."]}, "run_times": {"this_property": ["Our DFT code, r²SCAN single point with Bader charges (22 atoms, 128 k-points): 31 s on 4 vCPUs (AMD EPYC)."]}}